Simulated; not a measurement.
{"property": "segregation of a dopant, solute or vacancy to a planar fault", "host": "GaSb", "host_structure": "zinc-blende", "fault": "antiphase boundary on (1 1 0)", "guest": "Mg on a site of Ga, at a charge of −1", "series": ["Guests on sites of Ga at the antiphase boundary on (1 1 0) in zinc-blende GaSb"], "definition": "A segregation energy is that of the cell with the guest at a site, less that with it at the reference, 7.6 Å from the fault's middle. A negative one means that the fault binds the guest. The two elements change places across the boundary, so that as built like atoms bond, as many of each. The cell has a uniform background of opposite charge, and no free carriers. The record is for this charge alone, which needn't be the stable one.", "method": "r²SCAN in VASP 6.6.1, with plane waves and PAW, in a fixed periodic cell of 128 sites, in which the faults lie 17 Å apart and the guest 10.6 Å from its images. The learned potential PET-MAD, which knows no charge, relaxed 16 starts, with the guest or its neighbours pushed off each site. r²SCAN relaxed every atom, from each ideal site, shaken and without symmetry. It took the PAW files Sb_GW, Ga and Mg, and our own optimiser moved the atoms. Any Bader charges are critic2's, on VASP's grid, and any moments are within the PAW spheres. The plane waves had a cutoff of 350 eV, with Gaussian smearing of 0.01 eV, and energies are taken to zero width. The k-mesh was 2×2×1, shifted off Γ. Each final structure was run with and without spin, unless it had closed shells and a gap of over 0.4 eV, and the lower state kept. HSE06 and PBEsol repeated the main sites as single points on r²SCAN's structures, at 350 and 350 eV. The structures were scaled by 0.999 for PBEsol, which brings the pure host to that functional's own volume. HSE06 began from r²SCAN's spin, at the one k-point (¼, ¼, ¼) and with a coarser grid for the orbitals, and its energies add r²SCAN's change from those to its own mesh and grid. There is no spin–orbit coupling, and no vibration or temperature. Neighbours are listed out to 3.24 Å, or to 1.22 times the nearest one's distance if that is more. The clean fault's and the perfect crystal's values are from smaller cells, with their own meshes and cutoffs. VASP's warning BRMIX is harmless where it comes from starting a charged cell with neutral atoms' densities.", "known_errors": "No segregation energy has been checked against a measurement. Wider or longer cells moved ten guests' energies by 0.003 eV (3%) on average, and at most by 0.019. A search with about three times the starts, and harder shakes, changed one of 32 cases drawn at random by over 0.01 eV: an interstitial H, by 0.08. None of those guests had a lone pair. Any checks and tests that are quoted were made in another program, our DFT code, on like cells. On 33 cases in semiconductors, the two programs' segregation energies differed on average by 0.005 eV (2%) in r²SCAN and 0.004 (2%) in HSE06, and at most by 0.04 of 1.5 eV.", "segregation_energy_on_the_site_nearest_the_fault's_middle_eV": {"r2SCAN": 0.466, "HSE06": 0.463, "PBEsol": 0.393}, "agreement": "The methods agree on the sign. They span 0.073, or 17% of their mean size.", "lowest_site_near_the_fault": {"height_ang": -3.27, "segregation_energy_eV": {"r2SCAN": -0.03, "HSE06": -0.032, "PBEsol": -0.033}}, "sites": [{"height_ang": -0.99, "segregation_energy_eV": {"r2SCAN": 0.466, "HSE06": 0.463, "PBEsol": 0.393}, "r2SCAN": {"without_the_guest": {"neighbours_ang": "1 Ga at 2.433, 3 Sb at 2.671"}, "neighbours_ang": "1 Ga at 2.545, 2 Sb at 2.742, 1 Sb at 2.748", "move_off_the_site_ang": 0.13, "bader_charge_e": 1.5, "gap_on_a_mesh_that_misses_the_band_edges_eV": 0.94}}, {"height_ang": -3.27, "segregation_energy_eV": {"r2SCAN": -0.03, "HSE06": -0.032, "PBEsol": -0.033}, "r2SCAN": {"without_the_guest": {"neighbours_ang": "2 Sb at 2.652, 1 Sb at 2.658, 1 Sb at 2.670"}, "neighbours_ang": "2 Sb at 2.738, 1 Sb at 2.751, 1 Sb at 2.764", "move_off_the_site_ang": 0.02, "bader_charge_e": 1.5, "gap_on_a_mesh_that_misses_the_band_edges_eV": 1.06}}, {"height_ang": -5.43, "segregation_energy_eV": {"r2SCAN": 0.01}, "r2SCAN": {"without_the_guest": {"neighbours_ang": "4 Sb at 2.655"}, "neighbours_ang": "3 Sb at 2.741, 1 Sb at 2.746", "move_off_the_site_ang": 0.01, "bader_charge_e": 1.5, "gap_on_a_mesh_that_misses_the_band_edges_eV": 1.09}}, {"height_ang": -7.59, "role": "the reference", "stands_at_eV": 0.0, "r2SCAN": {"without_the_guest": {"neighbours_ang": "4 Sb at 2.656"}, "neighbours_ang": "2 Sb at 2.740, 2 Sb at 2.748", "move_off_the_site_ang": 0.01, "bader_charge_e": 1.5, "gap_on_a_mesh_that_misses_the_band_edges_eV": 1.15}}], "clean_fault_r2SCAN": {"energy_mJ_per_m2": 201, "expansion_along_the_normal_ang": 0.016, "volume_for_each_site_ang3": 28.86}, "perfect_crystal_r2SCAN": {"space_group": "F-43m (216)", "unstrained_cell_to_which_the_indices_refer": {"a_ang": 6.133, "b_ang": 6.133, "c_ang": 6.133, "alpha": 90.0, "beta": 90.0, "gamma": 90.0}, "bulk_modulus_at_fixed_shape_and_sites_GPa": 54, "unstrained_gap_on_its_own_denser_mesh_eV": 0.44}, "structures_r2SCAN": {"about": "The atoms are those nearest the guest, in Å from it, with z along the fault's normal.", "cell_ang": [[8.673, -6.133, 0.0], [8.673, 6.133, 0.0], [0.0, 0.0, 34.724]], "at_a_height_of_-0.99_ang": ["Mg 0.000 0.000 0.000", "Ga -0.003 -1.524 2.038", "Sb 2.259 1.550 -0.095", "Sb -2.261 1.548 -0.095", "Sb -0.002 -1.548 -2.270", "Sb -0.001 -0.136 4.339", "Ga 2.160 -3.037 -2.229", "Ga -2.163 -3.037 -2.229", "Ga 4.358 -0.049 0.096", "Ga -4.360 -0.049 0.096", "Ga -0.001 -0.002 -4.388", "Sb 2.160 -3.088 2.276", "Sb -2.164 -3.088 2.276", "Sb 2.192 3.096 2.258", "Sb -2.196 3.096 2.258", "Ga 2.216 3.151 -2.195", "Ga -2.219 3.150 -2.195"], "at_the_reference": ["Mg 0.000 0.000 0.000", "Sb -2.227 1.596 -0.013", "Sb 2.226 1.597 -0.012", "Sb -0.001 -1.576 -2.249", "Sb -0.001 -1.586 2.245", "Ga -0.001 0.010 4.329", "Ga 4.350 0.056 -0.009", "Ga 2.159 -3.078 2.189", "Ga -2.161 -3.078 2.189", "Ga -4.351 0.056 -0.009", "Ga -2.158 -3.070 -2.211", "Ga 2.156 -3.071 -2.212", "Ga -0.001 -0.024 -4.364", "Ga 2.209 3.101 2.142", "Ga -2.211 3.101 2.140", "Ga 2.207 3.104 -2.165", "Ga -2.209 3.103 -2.165"]}, "run_times": ["r²SCAN relaxation of the perfect crystal, in VASP (2 atoms): 129 s on 16 vCPUs (AMD EPYC).", "a search of a boundary's structures on the learned potential PET-MAD (32 atoms): 47 s on 16 vCPUs (AMD EPYC).", "r²SCAN relaxation of a fault, with single points of it and of the perfect crystal, in VASP (32 atoms): 2,581 s on 32 vCPUs (AMD EPYC).", "a search of a guest's sites and forms on the learned potential PET-MAD (128 atoms): 46 s on 16 vCPUs (AMD EPYC).", "r²SCAN runs of the wide cell without a guest, in VASP, 2 runs (128 atoms): 659 to 2,312 s each on 32 vCPUs (AMD EPYC).", "r²SCAN relaxation and single point of a guest at one site, in VASP, 4 runs (128 atoms): 1,099 to 2,559 s each on 32 vCPUs (AMD EPYC, Intel Xeon).", "HSE06 single points on r²SCAN's structures, in VASP, 3 runs (128 atoms): 916 to 1,441 s each on 32 vCPUs (AMD EPYC).", "PBEsol search for the perfect crystal's volume, in VASP (2 atoms): 32 s on 16 vCPUs (AMD EPYC).", "PBEsol single points on r²SCAN's structures, in VASP, 3 runs (128 atoms): 162 to 231 s each on 32 vCPUs (AMD EPYC)."]}